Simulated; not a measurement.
{"formula": "Ca2AcSbO6", "space_group": "Pc", "property": "orbital make-up of the electronic states", "method": {"name": "r²SCAN, with Löwdin's projections of the states", "program": "our DFT code", "known_error": "In our tests on 61 crystals, our DFT code and VASP agreed within 0.05 eV on a centre and 1 point on a share nine times in ten, but another choice of orbitals often changes a share by 10 to 60% of itself, and typically moves a centre by 0.1 eV, or by 0.3 for an early metal's d and 0.7 for a metal's p."}, "notes": ["Our DFT code projects the states on free atoms' orbitals, made orthogonal by Löwdin's method, and our own script averages over energy, so counts and shares are approximate.", "A shell's centre is the mean energy of the middle 80% of its filled states, over all its element's atoms, and its marks are the means around their 10% and 90% points. Its count includes its share of the bonds, so a formally empty shell has one too.", "What a shell has below the lowest energy that is counted, as in the 2s bands of N, O and F, is left out, so its count can be short.", "Energies are from the valence-band top, and states are counted down to −12 eV, or −17 for Sb 5s. A shell may have gaps between its marks, so its centre is a mean and needn't be a level. Weight in a distant band can pull a mark far out, and the centre too.", "The shares of the highest filled and the lowest empty state are means over any states that are degenerate with them. Those within 0.3 eV can differ, since a flatter band nearby can outweigh that state.", "The empty d shell of Ca is projected on for the shares, and not for the counts.", "The d shells of Ca and Ac are wide enough to take in part of the neighbours' states, so their weight in the filled states can be too high.", "The f shell of Ac is empty in the free atom, so its count is mixed in from other states, and its weight in the filled states depends much on the projection.", "These states are calculated without spin–orbit coupling, which would split Sb 5p.", "The remaining notes are on the crystal's structure and ground state.", "The gap in r²SCAN is typically 20 to 30% too narrow, by our tests."], "caution": "Some of these results are doubtful; see the notes after them.", "values": {"filled_shells": {"Ac 6d": {"electrons_per_atom": 1.1, "centre_eV": -2.04, "lower_mark_eV": -3.9, "upper_mark_eV": -0.7}, "Ac 5f": {"electrons_per_atom": 0.4, "centre_eV": -1.68, "lower_mark_eV": -4.6, "upper_mark_eV": -0.4}, "Sb 5s": {"electrons_per_atom": 0.7, "centre_eV": -6.96, "lower_mark_eV": -7.4, "upper_mark_eV": -6.9}, "Sb 5p": {"electrons_per_atom": 1.0, "centre_eV": -3.79, "lower_mark_eV": -4.1, "upper_mark_eV": -3.4}, "O 2p": {"electrons_per_atom": 5.1, "centre_eV": -1.52, "lower_mark_eV": -4.1, "upper_mark_eV": -0.3}}, "shares_within_0.3_eV_of_the_valence_band_top_percent": {"O 2p": 93, "Ca 3d": 2, "Ac 5f": 1, "Ac 6d": 1, "the rest": 3}, "shares_within_0.3_eV_of_the_conduction_band_bottom_percent": {"O 2p": 20, "Sb 5s": 19, "Ac 5f": 2, "Ac 6d": 1, "Ca 3d": 1, "the rest": 59}, "shares_of_the_highest_filled_state_percent": {"O 2p": 94, "Ca 3d": 1, "Ac 6d": 1, "Ac 5f": 1, "the rest": 3}, "shares_of_the_lowest_empty_state_percent": {"Sb 5s": 17, "O 2p": 16, "Ac 5f": 1, "the rest": 65}}, "structure": {"cell": {"a": 5.749, "b": 5.918, "c": 10.029, "beta": 124.78}, "sites": [["Ca", "2a", 0, 0.1963, 0], ["Ca", "2a", 0.2639, 0.2498, 0.7478], ["Ac", "2a", 0.5227, 0.2909, 0.4958], ["Sb", "2a", 0.761, 0.2488, 0.2447], ["O", "2a", 0.0824, 0.2034, 0.4763], ["O", "2a", 0.4211, 0.2842, 0.0164], ["O", "2a", 0.5338, 0.0556, 0.2914], ["O", "2a", 0.6467, 0.4697, 0.8059], ["O", "2a", 0.8946, 0.02, 0.6866], ["O", "2a", 0.9915, 0.4332, 0.1939]], "relaxed_in": "r²SCAN", "starting_structure": "a guess, made by putting other elements into another crystal's structure, and relaxing or resizing it with learned potentials"}, "ground_state": {"method": "r²SCAN", "program": "our DFT code", "energy_above_hull_meV_per_atom": 0, "magnetic_order": "none"}, "notes_on_the_results": {"notes": ["The rest of the states lies in shells that aren't named, such as most elements' outer s, or in no orbital, as between the atoms. At the conduction-band bottom it is so large that the named shells are a poor description. Most metals' empty p shells aren't projected on, so their neighbours' counts and shares take in part of that weight."]}, "run_times": {"this_property": ["Our DFT code, r²SCAN single point with density of states, 2 runs (20 atoms, 75 k-points, 700-point k-mesh for the density of states): 63 s to 2.4 min each on 16 vCPUs.", "Of these, the runs added for the analysis of the shells (methods run: r²SCAN) used 38 vCPU-minutes.", "Of these, the runs added for the analysis of the band edges (methods run: r²SCAN) used 17 vCPU-minutes.", "A calculation may also rest on runs that weren't added for it."]}}